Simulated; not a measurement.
{"material": "Pnma LaAsTe(001) on Fm-3m BaO(100)", "family": "junctions of semiconductors and insulators", "design": {"substrate": "BaO", "film": "LaAsTe", "fit": 1}, "method": "One abrupt interface between two stoichiometric slabs in vacuum, at 0 K, with the film strained to the substrate. Indices are on the axes of each space group's standard setting. Each crystal was relaxed beforehand in r²SCAN+rVV10 in VASP. The learned potential PET-MAD ranked its faces and endings, and with D3 chose the arrangement, and but for magnetic metals and some other magnets set the film's thinning and inner displacements and each slab's far face, which DFT holds as they are. r²SCAN+rVV10 in our DFT code (PAW, 480 eV, dipole correction) relaxed up to 6 Å on each side of the interface, and the same atoms of each slab alone, for up to three pairs of endings. The values are those of the pair with the highest work of separation less the cost of its two cuts, which is the potential's less what the bare slabs gain in DFT. Band edges are those of the unstrained bulk crystals in HSE06, plus any spin–orbit shift from r²SCAN in VASP, lined up by the atoms' potentials in each slab's middle, and followed to the interface along any field there.", "check_against_measurements": {"summary": "The valence offsets were compared with published measurements on 103 pairs, whatever face was measured, and the conduction offsets on 40, many of them derived from measured gaps. They were 0.91 and 0.93 eV off (root mean square). Half of the valence offsets were within 0.38 eV, but 19 missed by over 1 eV, and the worst by 3.9 eV. Sorted afterwards, those with a face that is said to be made neutral by a partly filled plane, or with a warning of a field, did no better than predicting no change, and those with a gap of over 6 eV were about 1.2 eV off. The work and the dipole are unchecked. About a fifth of the library was added after this comparison: most of its magnets, ordered alloys and semimetals, every crystal of over 24 atoms, and those with Pr, Nd or a noble gas.", "properties": {"valence offset": {"bar": "missed, with a mean error in a change of 0.92 eV, against a bar of 0.35 and 1.76 for predicting no change", "least_change_taken_as_resolved": "0.95 eV"}, "conduction offset": {"bar": "missed, with a mean error in a change of 0.70 eV, against a bar of 0.35 and 1.42 for predicting no change", "least_change_taken_as_resolved": "0.95 eV"}}}, "known_limit": "Our DFT code often warns that a k-mesh, which is shifted off Γ, lacks the crystal's symmetry. For 107 bulk crystals with that warning, the HSE06 gaps were within 0.1 eV of VASP's. Its effect on the slabs is untested.", "warnings": ["Spin–orbit coupling may close or invert LaAsTe's gap, which these edges don't allow for, so they may be out by a few tenths of an eV.", "Nothing tests how far the two crystals would react in time, or whether this interface could be grown. Other faces, endings or oxygen contents can give very different values."], "caution": "Some of these results are doubtful; see the notes after them.", "substrate": {"formula": "BaO", "space_group": "Fm-3m", "lattice_lengths_A": [5.516, 5.516, 5.516], "face": "(100)", "cells_in_the_ending": 1, "outer_planes_before_relaxing": "BaO, BaO at 2.8 Å", "on_the_relaxed_bare_face": "each element's outermost atom lies at a depth of 0.0 Å for Ba and 0.1 Å for O", "hse06_gap_eV": 3.23, "r2scan_rvv10_gap_without_spin_orbit_coupling_eV": 2.27, "spin_orbit_coupling_included": true, "bare_ionisation_energy_eV": 4.07, "bare_electron_affinity_eV": 0.84}, "film": {"formula": "LaAsTe", "space_group": "Pnma", "lattice_lengths_A": [7.898, 4.183, 10.36], "face": "(001)", "cells_in_the_ending": 1, "outer_planes_before_relaxing": "LaTe, As at 1.2 Å, As at 2.0 Å", "on_the_relaxed_bare_face": "each element's outermost atom lies at a depth of 0.0 Å for Te, 0.5 Å for La and 1.1 Å for As", "note": "The lattice lengths are the unstrained crystal's, and the bare levels the strained film's.", "hse06_gap_eV": 0.46, "r2scan_rvv10_gap_without_spin_orbit_coupling_eV": 0.27, "spin_orbit_coupling_included": true, "bare_ionisation_energy_eV": 4.34, "bare_electron_affinity_eV": 3.89}, "fit": "4 cells of LaAsTe(001) on 9 of BaO(100), with [120] along [011], in 136.9 Å² and 246 atoms; the film is strained by +4.8% and −1.1% in the plane and −1.5% along its normal", "values": {"valence_offset_eV": 1.99, "conduction_offset_eV": -0.78, "work_of_separation_J_per_m2": 0.98, "shortest_distance_across_A": 2.13, "interface_dipole_eV": 2.26, "alignment": "straddling (type I), with the lower conduction edge in LaAsTe and the higher valence edge in LaAsTe"}, "standard_errors": {}, "definitions": {"valence_offset_eV": "The film's valence edge less the substrate's.", "conduction_offset_eV": "The film's conduction edge less the substrate's.", "work_of_separation_J_per_m2": "The energy to part the interface into two relaxed slabs, with the film still strained.", "shortest_distance_across_A": "The shortest distance between an atom of the substrate and one of the film.", "interface_dipole_eV": "How far joining raises the film's levels against the substrate's, from where a common vacuum level puts them."}, "search": ["the learned potential PET-MAD, with D3's dispersion, relaxed 32 placings, and has a work of separation of 1.07 J/m² for this one", "BaO ends, before relaxing and in one cell of its face, in BaO, BaO at 2.8 Å", "LaAsTe ends, before relaxing and in one cell of its face, in LaTe, As at 1.2 Å, As at 2.0 Å"], "other_endings": [], "bonding": "shortest distance across 2.13 Å (La–O, the film's atom first); contacts within 1.17 times their covalent radii and 0.7 Å of both atoms' shortest: La–O 2.9 per nm² at 2.13–2.22 Å, As–Ba 3.7 per nm² at 3.28–3.86 Å, Te–Ba 8.0 per nm² at 3.37–4.03 Å", "structure": {"cell_A": [[11.702, 0.0, 0.0], [0.0, 11.702, 0.0], [0.0, 0.0, 57.6]], "symbols": "Ba O Ba O Ba O Ba O Ba O Ba O Ba O Ba O Ba O Ba O Ba O Ba O Ba O Ba O Ba O Ba O Ba O Ba O Ba O Ba O Ba O Ba O Ba O Ba O Ba O Ba O Ba O Ba O Ba O Ba O Ba O Ba O Ba O Ba O Ba O Ba O Ba O Ba O Ba O Ba O Ba O Ba O Ba O Ba O Ba O Ba O Ba O Ba O Ba O Ba O Ba O Ba O Ba O Ba O Ba O Ba O Ba O Ba O Ba O Ba O Ba O Ba O Ba O La Te As As Te La La Te As As Te La La Te As As Te La La Te As As Te La La Te As As Te La La Te As As Te La La Te As As Te La La Te As As Te La La Te As As Te La La Te As As Te La La Te As As Te La La Te As As Te La La Te As As Te La La Te As As Te La La Te As As Te La La Te As As Te La La Te As As Te La La Te As As Te La La Te As As Te La La Te As As Te La", "substrate_atoms": 126, "positions_from_the_learned_potential_A": [[11.7, 3.9, 7.02], [1.95, 1.94, 7.16], [1.95, 1.95, 9.75], [11.69, 3.9, 9.7], [-0.0, 3.9, 12.53], [1.95, 1.95, 12.53], [1.95, 1.95, 15.29], [-0.0, 3.9, 15.29], [-0.0, 3.9, 18.05], [1.95, 1.95, 18.05], [2.04, 1.88, 20.91], [11.65, 3.85, 21.03], [11.02, 11.15, 24.88], [2.54, 2.0, 23.47], [11.7, 7.8, 7.02], [1.95, 5.84, 7.16], [1.95, 5.85, 9.75], [11.69, 7.81, 9.7], [-0.0, 7.8, 12.53], [1.95, 5.85, 12.53], [1.95, 5.85, 15.29], [-0.0, 7.8, 15.29], [-0.0, 7.8, 18.05], [1.95, 5.85, 18.05], [2.1, 5.76, 20.74], [11.62, 7.85, 20.88], [0.83, 3.86, 23.66], [1.82, 6.1, 23.17], [11.7, 11.7, 7.02], [1.95, 9.74, 7.16], [1.95, 9.76, 9.75], [11.69, 0.0, 9.7], [-0.0, 11.7, 12.53], [1.95, 9.75, 12.53], [1.95, 9.75, 15.29], [-0.0, 11.7, 15.29], [-0.0, 11.7, 18.05], [1.95, 9.75, 18.05], [1.85, 9.7, 20.64], [0.04, 11.7, 20.7], [11.67, 7.68, 23.53], [1.46, 9.45, 24.92], [3.9, 3.9, 7.02], [5.85, 1.94, 7.16], [5.85, 1.95, 9.75], [3.89, 3.9, 9.7], [3.9, 3.9, 12.53], [5.85, 1.95, 12.53], [5.85, 1.95, 15.29], [3.9, 3.9, 15.29], [3.9, 3.9, 18.05], [5.85, 1.95, 18.05], [5.8, 2.0, 20.75], [4.02, 3.88, 20.6], [3.34, 11.21, 23.62], [4.85, 0.57, 25.27], [3.9, 7.8, 7.02], [5.85, 5.84, 7.16], [5.85, 5.85, 9.75], [3.89, 7.81, 9.7], [3.9, 7.8, 12.53], [5.85, 5.85, 12.53], [5.85, 5.85, 15.29], [3.9, 7.8, 15.29], [3.9, 7.8, 18.05], [5.85, 5.85, 18.05], [5.92, 5.87, 20.88], [3.86, 7.82, 20.84], [4.24, 3.04, 25.02], [6.23, 6.12, 23.46], [3.9, 11.7, 7.02], [5.85, 9.74, 7.16], [5.85, 9.76, 9.75], [3.89, 0.0, 9.7], [3.9, 11.7, 12.53], [5.85, 9.75, 12.53], [5.85, 9.75, 15.29], [3.9, 11.7, 15.29], [3.9, 11.7, 18.05], [5.85, 9.75, 18.05], [5.82, 9.63, 20.88], [3.84, 11.6, 20.89], [4.02, 7.28, 23.75], [5.7, 9.81, 23.39], [7.8, 3.9, 7.02], [9.75, 1.94, 7.16], [9.75, 1.95, 9.75], [7.79, 3.9, 9.7], [7.8, 3.9, 12.53], [9.75, 1.95, 12.53], [9.75, 1.95, 15.29], [7.8, 3.9, 15.29], [7.8, 3.9, 18.05], [9.75, 1.95, 18.05], [9.81, 1.91, 20.77], [7.87, 3.87, 20.99], [7.17, 0.07, 23.75], [6.9, 2.69, 24.93], [7.8, 7.8, 7.02], [9.75, 5.84, 7.16], [9.75, 5.85, 9.75], [7.79, 7.81, 9.7], [7.8, 7.8, 12.53], [9.75, 5.85, 12.53], [9.75, 5.85, 15.29], [7.8, 7.8, 15.29], [7.8, 7.8, 18.05], [9.75, 5.85, 18.05], [9.8, 5.91, 20.67], [7.93, 7.72, 20.64], [8.05, 4.49, 23.64], [9.86, 6.21, 24.74], [7.8, 11.7, 7.02], [9.75, 9.74, 7.16], [9.75, 9.76, 9.75], [7.79, 0.0, 9.7], [7.8, 11.7, 12.53], [9.75, 9.75, 12.53], [9.75, 9.75, 15.29], [7.8, 11.7, 15.29], [7.8, 11.7, 18.05], [9.75, 9.75, 18.05], [9.63, 9.81, 21.0], [7.74, 0.18, 20.98], [7.63, 8.2, 24.49], [9.48, 9.85, 23.57], [2.74, 4.67, 49.98], [2.64, 7.69, 50.58], [10.78, 8.34, 49.42], [5.53, 4.81, 48.47], [1.99, 5.42, 47.08], [1.71, 8.63, 47.37], [4.68, 5.67, 45.33], [10.89, 8.24, 45.28], [2.6, 7.71, 44.16], [2.07, 5.4, 43.32], [5.48, 4.87, 42.2], [11.69, 7.44, 42.15], [2.91, 4.51, 40.23], [2.55, 7.8, 40.18], [10.84, 8.32, 39.07], [5.53, 4.78, 38.22], [2.11, 5.31, 37.1], [1.76, 8.59, 37.04], [4.68, 5.67, 35.13], [10.89, 8.24, 35.08], [2.6, 7.71, 33.96], [2.07, 5.4, 33.11], [5.48, 4.87, 32.0], [11.69, 7.44, 31.95], [2.86, 4.56, 29.92], [2.57, 7.78, 30.08], [10.79, 8.33, 28.76], [5.44, 4.9, 27.87], [1.95, 5.5, 26.61], [1.8, 8.68, 26.97], [11.52, 1.75, 49.98], [11.42, 4.77, 50.58], [7.85, 5.42, 49.42], [2.61, 1.89, 48.47], [10.77, 2.5, 47.08], [10.49, 5.71, 47.37], [1.76, 2.74, 45.33], [7.96, 5.31, 45.28], [11.38, 4.78, 44.16], [10.85, 2.47, 43.32], [2.55, 1.94, 42.2], [8.76, 4.51, 42.15], [11.68, 1.59, 40.23], [11.33, 4.87, 40.18], [7.92, 5.39, 39.07], [2.6, 1.86, 38.22], [10.89, 2.39, 37.1], [10.53, 5.67, 37.04], [1.76, 2.74, 35.13], [7.96, 5.31, 35.08], [11.38, 4.78, 33.96], [10.85, 2.47, 33.11], [2.55, 1.94, 32.0], [8.76, 4.51, 31.95], [0.01, 1.61, 30.01], [11.32, 4.85, 29.99], [7.82, 5.37, 28.71], [2.51, 1.94, 27.9], [10.57, 2.62, 26.14], [10.41, 5.73, 26.81], [8.59, 10.52, 49.98], [8.49, 1.84, 50.58], [4.93, 2.49, 49.42], [11.38, 10.66, 48.47], [7.85, 11.27, 47.08], [7.56, 2.78, 47.37], [10.53, 11.52, 45.33], [5.04, 2.38, 45.28], [8.45, 1.86, 44.16], [7.92, 11.25, 43.32], [11.33, 10.72, 42.2], [5.84, 1.59, 42.15], [8.76, 10.37, 40.23], [8.4, 1.95, 40.18], [4.99, 2.47, 39.07], [11.38, 10.63, 38.22], [7.96, 11.16, 37.1], [7.61, 2.74, 37.04], [10.53, 11.52, 35.13], [5.04, 2.38, 35.08], [8.45, 1.86, 33.96], [7.92, 11.25, 33.11], [11.33, 10.72, 32.0], [5.84, 1.59, 31.95], [8.79, 10.35, 30.05], [8.48, 1.9, 30.09], [4.87, 2.53, 28.78], [11.39, 10.74, 28.08], [8.07, 11.07, 26.91], [7.55, 2.59, 26.99], [5.67, 7.6, 49.98], [5.57, 10.62, 50.58], [2.0, 11.27, 49.42], [8.46, 7.74, 48.47], [4.92, 8.35, 47.08], [4.63, 11.56, 47.37], [7.61, 8.59, 45.33], [2.11, 11.16, 45.28], [5.53, 10.63, 44.16], [5.0, 8.32, 43.32], [8.4, 7.8, 42.2], [2.91, 10.37, 42.15], [5.83, 7.44, 40.23], [5.48, 10.72, 40.18], [2.07, 11.24, 39.07], [8.45, 7.71, 38.22], [5.04, 8.24, 37.1], [4.68, 11.52, 37.04], [7.61, 8.59, 35.13], [2.11, 11.16, 35.08], [5.53, 10.63, 33.96], [5.0, 8.32, 33.11], [8.4, 7.8, 32.0], [2.91, 10.37, 31.95], [5.83, 7.41, 29.99], [5.6, 10.63, 30.24], [2.07, 11.29, 28.83], [8.35, 7.8, 27.96], [4.98, 8.29, 26.88], [4.85, 11.43, 27.23]], "relaxed_positions_A": [[11.7, 3.9, 7.02], [1.95, 1.94, 7.16], [1.95, 1.95, 9.75], [11.69, 3.9, 9.7], [0.0, 3.9, 12.53], [1.95, 1.95, 12.53], [1.95, 1.95, 15.29], [0.0, 3.9, 15.29], [0.0, 3.9, 18.05], [1.95, 1.95, 18.05], [2.03, 1.89, 20.88], [11.65, 3.85, 21.01], [11.08, 11.17, 24.84], [2.55, 1.99, 23.44], [11.7, 7.8, 7.02], [1.95, 5.84, 7.16], [1.95, 5.85, 9.75], [11.69, 7.81, 9.7], [0.0, 7.8, 12.53], [1.95, 5.85, 12.53], [1.95, 5.85, 15.29], [0.0, 7.8, 15.29], [0.0, 7.8, 18.05], [1.95, 5.85, 18.05], [2.1, 5.77, 20.74], [11.63, 7.85, 20.84], [0.84, 3.88, 23.64], [1.82, 6.14, 23.16], [11.7, 11.7, 7.02], [1.95, 9.74, 7.16], [1.95, 9.76, 9.75], [11.69, 0.0, 9.7], [0.0, 11.7, 12.53], [1.95, 9.75, 12.53], [1.95, 9.75, 15.29], [0.0, 11.7, 15.29], [0.0, 11.7, 18.05], [1.95, 9.75, 18.05], [1.87, 9.7, 20.65], [0.05, 11.69, 20.7], [11.66, 7.71, 23.5], [1.5, 9.45, 24.88], [3.9, 3.9, 7.02], [5.85, 1.94, 7.16], [5.85, 1.95, 9.75], [3.89, 3.9, 9.7], [3.9, 3.9, 12.53], [5.85, 1.95, 12.53], [5.85, 1.95, 15.29], [3.9, 3.9, 15.29], [3.9, 3.9, 18.05], [5.85, 1.95, 18.05], [5.8, 2.0, 20.77], [4.02, 3.88, 20.58], [3.37, 11.22, 23.59], [4.88, 0.55, 25.26], [3.9, 7.8, 7.02], [5.85, 5.84, 7.16], [5.85, 5.85, 9.75], [3.89, 7.81, 9.7], [3.9, 7.8, 12.53], [5.85, 5.85, 12.53], [5.85, 5.85, 15.29], [3.9, 7.8, 15.29], [3.9, 7.8, 18.05], [5.85, 5.85, 18.05], [5.91, 5.87, 20.86], [3.86, 7.82, 20.82], [4.22, 3.03, 25.05], [6.24, 6.12, 23.43], [3.9, 11.7, 7.02], [5.85, 9.74, 7.16], [5.85, 9.76, 9.75], [3.89, 0.0, 9.7], [3.9, 11.7, 12.53], [5.85, 9.75, 12.53], [5.85, 9.75, 15.29], [3.9, 11.7, 15.29], [3.9, 11.7, 18.05], [5.85, 9.75, 18.05], [5.83, 9.64, 20.86], [3.84, 11.6, 20.86], [4.03, 7.32, 23.74], [5.68, 9.79, 23.37], [7.8, 3.9, 7.02], [9.75, 1.94, 7.16], [9.75, 1.95, 9.75], [7.79, 3.9, 9.7], [7.8, 3.9, 12.53], [9.75, 1.95, 12.53], [9.75, 1.95, 15.29], [7.8, 3.9, 15.29], [7.8, 3.9, 18.05], [9.75, 1.95, 18.05], [9.81, 1.91, 20.79], [7.88, 3.87, 20.95], [7.18, 0.06, 23.75], [6.88, 2.67, 24.91], [7.8, 7.8, 7.02], [9.75, 5.84, 7.16], [9.75, 5.85, 9.75], [7.79, 7.81, 9.7], [7.8, 7.8, 12.53], [9.75, 5.85, 12.53], [9.75, 5.85, 15.29], [7.8, 7.8, 15.29], [7.8, 7.8, 18.05], [9.75, 5.85, 18.05], [9.8, 5.91, 20.69], [7.93, 7.72, 20.63], [8.04, 4.47, 23.61], [9.86, 6.21, 24.69], [7.8, 11.7, 7.02], [9.75, 9.74, 7.16], [9.75, 9.76, 9.75], [7.79, 0.0, 9.7], [7.8, 11.7, 12.53], [9.75, 9.75, 12.53], [9.75, 9.75, 15.29], [7.8, 11.7, 15.29], [7.8, 11.7, 18.05], [9.75, 9.75, 18.05], [9.63, 9.81, 20.96], [7.73, 0.18, 20.95], [7.64, 8.2, 24.44], [9.51, 9.86, 23.54], [2.72, 4.66, 49.98], [2.62, 7.68, 50.59], [10.76, 8.33, 49.43], [5.51, 4.8, 48.48], [1.98, 5.41, 47.09], [1.69, 8.62, 47.38], [4.66, 5.66, 45.34], [10.87, 8.22, 45.29], [2.58, 7.7, 44.17], [2.06, 5.39, 43.32], [5.46, 4.86, 42.21], [11.67, 7.43, 42.16], [2.89, 4.5, 40.24], [2.53, 7.79, 40.19], [10.83, 8.31, 39.07], [5.51, 4.77, 38.23], [2.09, 5.3, 37.1], [1.74, 8.58, 37.05], [4.66, 5.66, 35.14], [10.87, 8.22, 35.09], [2.58, 7.7, 33.97], [2.06, 5.39, 33.12], [5.46, 4.86, 32.0], [11.67, 7.43, 31.96], [2.84, 4.55, 29.96], [2.55, 7.77, 30.07], [10.82, 8.3, 28.78], [5.38, 4.93, 27.89], [1.95, 5.47, 26.65], [1.81, 8.67, 26.94], [11.5, 1.73, 49.98], [11.4, 4.76, 50.59], [7.84, 5.41, 49.43], [2.59, 1.87, 48.48], [10.75, 2.49, 47.09], [10.47, 5.7, 47.38], [1.74, 2.73, 45.34], [7.94, 5.3, 45.29], [11.36, 4.77, 44.17], [10.83, 2.46, 43.32], [2.54, 1.93, 42.21], [8.74, 4.5, 42.16], [11.66, 1.58, 40.24], [11.31, 4.86, 40.19], [7.9, 5.38, 39.07], [2.58, 1.85, 38.23], [10.87, 2.37, 37.1], [10.51, 5.66, 37.05], [1.74, 2.73, 35.14], [7.94, 5.3, 35.09], [11.36, 4.77, 33.97], [10.83, 2.46, 33.12], [2.54, 1.93, 32.0], [8.74, 4.5, 31.96], [-0.02, 1.59, 30.05], [11.29, 4.85, 29.97], [7.82, 5.35, 28.73], [2.48, 1.94, 27.92], [10.54, 2.62, 26.07], [10.38, 5.75, 26.76], [8.57, 10.51, 49.98], [8.47, 1.83, 50.59], [4.91, 2.48, 49.43], [11.37, 10.65, 48.48], [7.83, 11.26, 47.09], [7.54, 2.77, 47.38], [10.52, 11.51, 45.34], [5.02, 2.37, 45.29], [8.43, 1.84, 44.17], [7.91, 11.24, 43.32], [11.31, 10.71, 42.21], [5.82, 1.58, 42.16], [8.74, 10.35, 40.24], [8.38, 1.94, 40.19], [4.97, 2.46, 39.07], [11.36, 10.62, 38.23], [7.94, 11.15, 37.1], [7.59, 2.73, 37.05], [10.52, 11.51, 35.14], [5.02, 2.37, 35.09], [8.43, 1.84, 33.97], [7.91, 11.24, 33.12], [11.31, 10.71, 32.0], [5.82, 1.58, 31.96], [8.77, 10.34, 30.07], [8.46, 1.88, 30.08], [4.85, 2.48, 28.81], [11.35, 10.75, 28.08], [8.1, 11.03, 26.91], [7.51, 2.58, 26.97], [5.65, 7.59, 49.98], [5.55, 10.61, 50.59], [1.98, 11.26, 49.43], [8.44, 7.73, 48.48], [4.9, 8.34, 47.09], [4.62, 11.55, 47.38], [7.59, 8.58, 45.34], [2.09, 11.15, 45.29], [5.51, 10.62, 44.17], [4.98, 8.31, 43.32], [8.39, 7.78, 42.21], [2.89, 10.35, 42.16], [5.81, 7.43, 40.24], [5.46, 10.71, 40.19], [2.05, 11.23, 39.07], [8.43, 7.7, 38.23], [5.02, 8.23, 37.1], [4.66, 11.51, 37.05], [7.59, 8.58, 35.14], [2.09, 11.15, 35.09], [5.51, 10.62, 33.97], [4.98, 8.31, 33.12], [8.39, 7.78, 32.0], [2.89, 10.35, 31.96], [5.81, 7.41, 30.03], [5.58, 10.61, 30.24], [2.07, 11.24, 28.86], [8.32, 7.85, 27.96], [5.02, 8.22, 26.91], [4.85, 11.4, 27.22]], "largest_force_eV_per_A": 0.048}, "notes_on_the_results": {"warnings": ["The joined cell has rearranged, moving an atom of O in BaO by 3.2 Å, and another search could end elsewhere.", "The crystals have begun to react or mix, and the values include that. These atoms have lost at least half of their shortest bonds to their own crystal, and are bonded to the other: 1 Ba of BaO (from O to As)."]}, "run_times": ["structure search with the learned potential PET-MAD and D3 (246 atoms): 377 s on 16 vCPUs (Intel Xeon).", "r²SCAN+rVV10 potentials and edges of a bulk crystal in our DFT code, 2 runs (2 to 12 atoms): 4 to 10 s each on 16 vCPUs (AMD EPYC, Intel Xeon).", "HSE06 band edges of a bulk crystal in our DFT code, 2 runs (2 to 12 atoms): 5 to 24 s each on 16 vCPUs (AMD EPYC).", "r²SCAN+rVV10 relaxation of a slab in our DFT code, 3 runs (120 to 246 atoms): 172 to 2,021 s each on 16 vCPUs (AMD EPYC, Intel Xeon).", "r²SCAN+rVV10 single point of a slab in our DFT code, 3 runs (120 to 246 atoms): 106 to 885 s each on 16 vCPUs (AMD EPYC, Intel Xeon)."]}